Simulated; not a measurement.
{"property": "local vibrational modes of a defect", "host": "wurtzite ZnO", "formula": "ZnO", "defect": "Li on a site of Zn", "symbol": "Li_Zn", "charge": "-1", "space_group_of_the_host": "P6_3mc", "series": ["Local modes of an atom on a site of Zn in wurtzite ZnO", "Local modes of Li_Zn in wurtzite ZnO, by charge", "Local modes of Li_Zn(-1) across hosts"], "method": "Every value is calculated by DFT, and not measured, in the plane-wave PAW program VASP 6.6.1, and is in the meta-GGA r²SCAN unless it's under another method's name. The cell has 72 sites, on the lattice of r²SCAN in our DFT code, with one mean-value k-point, a cutoff of 500 eV and the PAW files Li_sv_GW, O_GW_new and Zn_GW. Its charge has a uniform background, and its forces no correction for that. Each run began with a rough one in PBEsol, from neutral atoms, whose mismatch in charge can set off a BRMIX warning there. The form and spin that it starts from were the lowest at this charge in HSE06, in a search of many sites, shapes and spins in our DFT code, on an earlier build, in which this charge is stable for some Fermi levels. That leaves out states whose carrier spreads into the host's bands. Such a search misses a lower form in about 4% of cases. r²SCAN relaxed that start, and moved the light atom (Li#1) by ±0.02 Å along three axes. The other force constants began as the perfect supercell's in r²SCAN, with guessed springs for new bonds. Those that a local mode needs were then calculated, by further moves along it, until at least 95% of it lay along calculated moves. That analysis is by our own code. To compare methods, the screened hybrid HSE06 and the GGAs PBEsol and RPBE were each set to relax the defect in that cell, and to move it there along the highest of those modes, up to three (only the highest of a degenerate set), allowing for a small change in their shape. All keep that one lattice. Each method's own would change its values. There is no dispersion term, spin–orbit coupling, temperature or zero-point expansion of the lattice.", "lab_check": "For modes of heavier atoms, r²SCAN passed a check against 45 measured lines in semiconductors, with none in an oxide. It found no mode for one. Its harmonic values of the rest were 2.0% off on average and 9% at worst, and its changes between defects in one host were 8% off, with the right sign in 269 of the 270 that were over 3%. HSE06 was about 2% off, and PBEsol and RPBE 3 to 4% too low. Over both H and heavier atoms, 45 isotope shifts were 4.6% off. Most of the measured lines were read in abstracts, reviews and tables, and no mode in a gap of the host's bands was among them.", "known_error": "In 95 defects in oxides, nitrides and other crystals with wide gaps, a cell of about twice this size changed local modes by 0.5% on average and 2.6% at most, but for one that relaxed otherwise. A 2×2×2 k-mesh changed those of about 120 defects by 0.2% on average and 3% at most. Harder PAW files at 950 eV changed 115 defects' modes by 0.5% on average and 7% at most. Moving every atom changed three defects' by at most 0.2%. A mode near a band's edge can count as local in one cell and not in another, and one can be missed if it's weakly localised, above all in a gap, or if it lies mostly on a displaced neighbour. Under 1,000 cm⁻¹ HSE06's values, which come from its forces, are now and then rough. ", "definitions": "A local mode here lies outside the perfect crystal's phonon bands (over 1% above their top, or in a gap and 2.5% clear of them), and has at least 30% of its kinetic energy on the light atoms and their neighbours. The defect's other atoms may have modes of their own, which are given apart, and only where they were calculated and lie over 2% above the bands. The point group is that of the atoms within about 3 Å of the defect, to 0.05 Å. Modes that it makes degenerate are given as one, at their mean, since the cell's shape and its k-points can split them, and can lower the point group too. Wavenumbers are harmonic unless they're called anharmonic, and are for each element's commonest isotope. Whether a mode shows in infrared absorption or Raman scattering isn't calculated. A light atom's force constants and own wavenumbers are with every other atom held, along its three principal axes, and aren't lines of a spectrum. Its quartiles are those of the wavenumbers among which its kinetic energy along that axis is shared once all atoms move. Inside the host's bands these are rough, since they rest mostly on the perfect crystal's force constants, and are no sharp lines. A small v is a vacancy.", "structure_in_r²SCAN": {"shape": "One Li lies on a 4-fold site of Zn, with 4 O at 1.97 to 1.98 Å.", "point_group": "C3v", "atoms_Å": {"Li#1": "0.000 0.000 0.000", "O#2": "-1.618 -0.932 -0.621", "O#3": "1.618 -0.933 -0.622", "O#4": "0.002 1.869 -0.621", "O#5": "-0.001 -0.001 1.976", "Zn#6": "-1.600 -2.759 0.001", "Zn#7": "1.588 -0.920 2.570", "Zn#8": "-3.194 -0.007 0.000", "Zn#9": "-0.003 1.835 2.566", "Zn#10": "-1.589 2.773 -0.003"}, "largest_force_left_eV/Å": 0.005}, "electrons_in_r²SCAN": {"net_spin_μB": 0, "least_gap_within_one_spin_at_the_k_point_eV": 2.35, "energies_of_other_net_spins_above_it_unrelaxed_eV": {"2 μB": 2.33}}, "top_of_the_host's_phonon_bands_in_r²SCAN": "584 cm⁻¹, from the force constants of a perfect cell of 140 sites. Those lack the long-range field of the longest longitudinal optical waves, which may lie higher, or in a gap. Without that field a gap among the optical bands can also close, and a mode in it then isn't listed.", "local_modes": [{"r²SCAN_wavenumber_cm⁻¹": 353, "degeneracy": 2, "split_in_this_cell_into_cm⁻¹": [354, 353], "lies": "in the gap between the host's phonon bands, from 269 to 379 cm⁻¹", "shares_of_its_kinetic_energy": {"O#3": 0.17, "O#2": 0.16, "O#4": 0.16, "Li#1": 0.12, "Zn#6": 0.04, "Zn#8": 0.04, "Zn#10": 0.03}, "isotopes_in_r²SCAN": [{"change": "⁶Li in place of ⁷Li at Li#1", "wavenumber_cm⁻¹": 356, "shift_cm⁻¹": 2.6}], "by_method_cm⁻¹": {"r²SCAN": 354, "HSE06": 358, "PBEsol": 342, "RPBE": 353}, "methods'_range_as_%_of_their_mean": 4.8}, {"r²SCAN_wavenumber_cm⁻¹": 345, "degeneracy": 1, "lies": "in the gap between the host's phonon bands, from 269 to 379 cm⁻¹", "shares_of_its_kinetic_energy": {"O#5": 0.34, "Li#1": 0.12, "Zn#9": 0.08, "Zn#7": 0.08, "O#2": 0.04, "O#3": 0.04, "O#4": 0.04}, "moves_for_a_longest_of_1": {"Li#1": "0.01 0.02 0.89", "O#2": "0.25 0.15 0.21", "O#3": "-0.24 0.14 0.20", "O#4": "0.00 -0.25 0.20", "O#5": "0.00 0.00 1.00", "Zn#6": "0.00 -0.06 0.00", "Zn#7": "-0.18 0.11 -0.12", "Zn#8": "-0.05 0.02 0.00", "Zn#9": "0.00 -0.21 -0.13", "Zn#10": "-0.04 0.03 0.00"}, "changes_of_bonds_with_those_moves": {"Li#1–O#5": 0.11}, "isotopes_in_r²SCAN": [{"change": "⁶Li in place of ⁷Li at Li#1", "wavenumber_cm⁻¹": 348, "shift_cm⁻¹": 2.5}, {"change": "¹⁸O in place of ¹⁶O at O#5", "wavenumber_cm⁻¹": 338, "shift_cm⁻¹": -7.4}], "by_method_cm⁻¹": {"r²SCAN": 345, "HSE06": 350, "PBEsol": 336, "RPBE": 347}, "methods'_range_as_%_of_their_mean": 4.0}], "light_atoms_in_r²SCAN": [{"atom": "Li#1", "neighbours_Å": {"O#2": 1.968, "O#3": 1.969, "O#4": 1.97, "O#5": 1.976}, "principal_axes": [{"axis": "-0.96 0.27 0.04", "force_constant_eV/Å²": 5.01, "own_wavenumber_cm⁻¹": 441, "quartiles_cm⁻¹": [430, 450, 460]}, {"axis": "0.28 0.96 0.04", "force_constant_eV/Å²": 4.93, "own_wavenumber_cm⁻¹": 437, "quartiles_cm⁻¹": [430, 450, 460]}, {"axis": "0.03 -0.05 1.00", "force_constant_eV/Å²": 4.64, "own_wavenumber_cm⁻¹": 424, "quartiles_cm⁻¹": [420, 440, 440]}]}], "bonds_by_method_Å": {"mean from Li#1 to O#2, O#3, O#4 and O#5": {"r²SCAN": 1.97, "HSE06": 1.97, "PBEsol": 1.971, "RPBE": 1.927}}, "host_crystal": {"primitive_cell_Å": ["3.2354 0.0000 0.0000", "-1.6177 2.8020 0.0000", "0.0000 0.0000 5.2115"], "supercell_matrices": {"72 sites": [[-1, -3, -1], [1, 3, -1], [3, 0, -1]]}}, "run_times": ["r²SCAN relaxation, force constants and local modes, in VASP, in the small cell (72 atoms): 9,418 s on 16 vCPUs (Intel Xeon).", "HSE06 relaxation and displacements, in VASP, in the small cell (72 atoms): 2,324 s on 32 vCPUs (AMD EPYC).", "PBEsol relaxation and displacements, in VASP, in the small cell (72 atoms): 493 s on 16 vCPUs (Intel Xeon).", "RPBE relaxation and displacements, in VASP, in the small cell (72 atoms): 724 s on 16 vCPUs (Intel Xeon).", "r²SCAN single point at another spin, in VASP, in the small cell (72 atoms): 237 s on 16 vCPUs (AMD EPYC)."]}